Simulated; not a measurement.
{"formula": "Sc3NiAl2C", "space_group": "Fd-3m", "property": "orbital make-up of the electronic states", "method": {"name": "r²SCAN, with Löwdin's projections of the states", "program": "our DFT code", "known_error": "In our tests on 61 crystals, our DFT code and VASP agreed within 0.05 eV on a centre and 1 point on a share nine times in ten, but another choice of orbitals often changes a share by 10 to 60% of itself, and typically moves a centre by 0.1 eV, or by 0.3 for an early metal's d and 0.7 for a metal's p."}, "notes": ["Our DFT code projects the states on free atoms' orbitals, made orthogonal by Löwdin's method, and our own script averages over energy, so counts and shares are approximate.", "A shell's centre is the mean energy of the middle 80% of its filled states, over all its element's atoms, and its marks are the means around their 10% and 90% points. Its count includes its share of the bonds, so a formally empty shell has one too.", "Energies are from the Fermi level, and states are counted down to −12 eV, or −17 for Sc 3d, Al 3p and C 2p. A shell may have gaps between its marks, so its centre is a mean and needn't be a level. Weight in a distant band can pull a mark far out, and the centre too.", "Densities of states are of both spins, and are converged to about 5%, except beside narrow peaks and in dips. Those at the Fermi level are averaged over about 0.1 eV, so beside a steep edge they take in its tail.", "The rest of the states lies in shells that aren't named, such as most elements' outer s, or in no orbital, as between the atoms. Most metals' empty p shells aren't projected on, so their neighbours' counts and shares take in part of that weight.", "The d shell of Sc is wide enough to take in part of the neighbours' states, so its weight in the filled states and at the Fermi level can be too high."], "caution": "The crystal's structure or ground state is in some doubt; see the notes after the results.", "structure": {"origin_choice": 2, "cell": {"a": 12.086}, "sites": [["Sc", "48f", 0.4269, 0.125, 0.125], ["Ni", "16c", 0, 0, 0], ["Al", "32e", 0.2028, 0.2028, 0.2028], ["C", "16d", 0.5, 0.5, 0.5]], "relaxed_in": "r²SCAN", "starting_structure": "a guess, made by putting other elements into another crystal's structure, and relaxing or resizing it with learned potentials"}, "values": {"filled_shells": {"Sc 3d": {"electrons_per_atom": 1.8, "centre_eV": -1.97, "lower_mark_eV": null, "upper_mark_eV": -0.3}, "Ni 3d": {"electrons_per_atom": 8.9, "centre_eV": -1.9, "lower_mark_eV": -2.9, "upper_mark_eV": -1.0}, "Al 3p": {"electrons_per_atom": 2.6, "centre_eV": -2.72, "lower_mark_eV": null, "upper_mark_eV": -0.5}, "C 2p": {"electrons_per_atom": 3.5, "centre_eV": -2.38, "lower_mark_eV": -3.7, "upper_mark_eV": -1.5}}, "states_at_the_fermi_level_per_eV_per_atom": 0.36, "mean_states_per_eV_per_atom_in_ranges_from_the_fermi_level": {"−1.5 to 0 eV": 0.6, "−0.3 to 0 eV": 0.52, "0 to 0.3 eV": 0.46, "0 to 1.5 eV": 0.51}, "shares_at_the_fermi_level_percent": {"Sc 3d": 57, "Al 3p": 18, "Ni 3d": 13, "C 2p": 3, "the rest": 9}, "states_at_the_fermi_level_per_eV_per_atom_of_its_element": {"Sc 3d": 0.49, "Ni 3d": 0.34, "Al 3p": 0.22, "C 2p": 0.068}}, "ground_state": {"method": "r²SCAN", "program": "our DFT code", "energy_above_hull_meV_per_atom": 0, "magnetic_order": "ferromagnetic", "kind_of_order_is_decided_in_this_method": false}, "notes_on_the_results": {"notes": ["Part of Sc 3d lies far down, among the s bands, which pull its lower mark down to −5.7 eV, so that isn't given as a value.", "Part of Al 3p lies far down, among the s bands, which pull its lower mark down to −6.5 eV, so that isn't given as a value.", "Within 1.5 eV of the Fermi level the density of states, per eV and atom and averaged over about 0.1 eV, is highest (1.00) at the lower end of that range. Within 1.5 eV of the Fermi level it is lowest (0.33) at +0.35 eV.", "The remaining notes are on the crystal's structure and ground state.", "The magnetic order is undecided, since the lowest states are too close to rank with confidence. DFT often gives a metal weak moments that the real one lacks, so this one's may not be real."]}, "run_times": {"this_property": ["Our DFT code, r²SCAN single point with density of states (28 atoms, 5×5×5 k-mesh, 10×10×10 k-mesh for the density of states, spin-polarised): 63 s on 16 vCPUs (AMD EPYC)."]}}